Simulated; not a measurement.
{"title": "P dissolved in CoSi, between its sites and at its vacancies", "series": ["Light impurities in CoSi, at Co vacancies", "Light impurities in CoSi, at Si vacancies", "Light impurities in CoSi, between the sites", "P in silicides, at vacancies", "P in silicides, between the sites"], "method": "Plane-wave PAW DFT in VASP 6.6.1, in a neutral periodic cell of the ideal crystal, of fixed size, with no spin–orbit coupling. The supercells have no spin, though PBEsol tested the guest's main structures for a moment. The learned potentials PET-OMat-S 1.0 and PET-MAD-S 1.6 proposed structures and shaped the optimiser's steps, and give none of the values. r²SCAN relaxed them with quicker settings: a coarse 2×2×2 k-mesh, a smearing of 0.2 eV, a cutoff of 400 eV, and softer PAW datasets, some with fewer semicore shells. Those also gave the guest's force constants, by central differences with the host held still. Its final energies are single points at 500 eV, with the recommended or harder datasets, on a 5×5×5 mesh in the coarse mesh's density (Harris's energy), extrapolated from a smearing of 0.1 eV to none. For those each structure was given any symmetry that it had within 0.1 Å, and stretched to those datasets' lattice, which was relaxed at 800 eV. r²SCAN+rVV10, PBEsol and RPBE gave single points at those structures on the coarse mesh, stretched to each one's own lattice (for r²SCAN+rVV10 only to first order, by the pressure), and take r²SCAN's correction for the mesh and its force constants. Each relaxed its own gases and elements.", "search": "Each potential relaxed the guest from starts all over the crystal and within 2.8 Å of each vacancy, and shook the lowest forms. Forms with a neighbour of another element in the vacancy, and the guest at that neighbour's site, were also sought. r²SCAN screened the unlike low ones by single points, and relaxed the likeliest. A lower form can be missed, and the guest meets no other defect or guest. Twenty random cases were searched again, harder and from another seed but with the same potentials. They gave no lower interstitial, and one trap that was 0.04 eV lower. ", "definitions": "A solution energy is that of putting one guest atom in the crystal, in the lowest form found, and is positive where that costs energy. It's static unless it has the zero-point energies, of the guest and the gas alone. At a vacancy the guest may take the empty site or lie beside it, and the removed atom joins its own pure element (hexagonal close-packed Co; diamond-cubic Si), so those energies are lower in a crystal that is poor in that element, and the sites are not for one equilibrium. A binding energy is that gained when an interstitial guest meets a vacancy that is already there. A solubility is the guests per host atom in equilibrium with 1 bar of each named gas, for an ideal gas and guests that don't meet. Above about −2 it only says how far the guest's activity must fall for the solution to be dilute, and any compound that the guest forms with the host would cap it. Values at a temperature count the guest's own harmonic vibrations and its equivalent places, but not the host's vibrations, expansion, melting or changes of phase, which can be worth a decade or two. A relaxation volume is the defect's swelling of the crystal at a fixed shape: the rise in the cell's pressure times its volume, over the bulk modulus for an even scaling of the perfect crystal. A free crystal's can differ much where the crystal is anisotropic or its atoms shift under pressure, and a small one even in sign. The strain energy is roughly what the even swelling would release, and hasn't been taken off.", "known_errors": "We found no sound measurement for this sort of guest and host, so these values are unchecked. In tests, a still finer mesh moved solution and binding energies by up to 0.07 eV (6%) in eight cases, harder datasets at 600 eV by up to 0.04 eV (1%) in six, and a self-consistent density moved five solution energies by up to 0.03 eV (1%). Seventeen metals' vacancies were within 3% of a second program's. The fine mesh's own correction can be 0.6 eV (20 to 60%), so the other methods, which borrow it, aren't wholly independent. The cell's size wasn't tested. Relaxation volumes come from the coarse mesh, and were up to 12% off for five interstitials, and probably about 20% for copper's vacancy, though one doubtful test gave 50%.", "host": {"name": "CoSi", "structure": "FeSi type", "space_group": "P2_13 (198)", "r²SCAN lattice constants, Å": [4.384, 4.384, 4.384], "r²SCAN bulk modulus, under a uniform stretch with no relaxation, GPa": 252, "supercell": "128 sites, about 12 Å or more from their images", "formation energy, eV per atom": {"r²SCAN": -0.51, "r²SCAN+rVV10": -0.53, "PBEsol": -0.74, "RPBE": -0.56}, "r²SCAN mean Bader charges, e": {"Co": -0.54, "Si": 0.54}}, "forms": {"as an interstitial": {"solution energy, eV": {"from P₂ gas": {"static": {"r²SCAN": 4.95, "r²SCAN+rVV10": 4.83, "PBEsol": 4.36, "RPBE": 4.62}, "with zero-point energies": {"r²SCAN": 5.0, "r²SCAN+rVV10": 4.88, "PBEsol": 4.41, "RPBE": 4.67}}, "from PH₃, leaving H₂": {"static": {"r²SCAN": 5.92, "r²SCAN+rVV10": 5.8, "PBEsol": 5.44, "RPBE": 5.42}, "with zero-point energies": {"r²SCAN": 5.76, "r²SCAN+rVV10": 5.64, "PBEsol": 5.27, "RPBE": 5.27}}}, "agreement": "r²SCAN, r²SCAN+rVV10, PBEsol and RPBE put the static solution energy from P₂ gas from 4.36 to 4.95 eV, a spread of 12% of r²SCAN's value.", "log₁₀ of the solubility in this form": {"under P₂": {"100 °C": {"r²SCAN": -72.1, "r²SCAN+rVV10": -70.4, "PBEsol": -64.2, "RPBE": -67.6}, "400 °C": {"r²SCAN": -42.0, "r²SCAN+rVV10": -41.1, "PBEsol": -37.7, "RPBE": -39.5}, "800 °C": {"r²SCAN": -28.0, "r²SCAN+rVV10": -27.5, "PBEsol": -25.3, "RPBE": -26.5}}, "under PH₃ and H₂": {"100 °C": {"r²SCAN": -78.4, "r²SCAN+rVV10": -76.7, "PBEsol": -71.8, "RPBE": -71.7}, "400 °C": {"r²SCAN": -43.1, "r²SCAN+rVV10": -42.2, "PBEsol": -39.5, "RPBE": -39.4}, "800 °C": {"r²SCAN": -26.6, "r²SCAN+rVV10": -26.0, "PBEsol": -24.4, "RPBE": -24.3}}}, "r²SCAN's lowest form": {"form": "The guest is on a site of Si, 0.54 Å from its centre. An atom of Si (3.1 Å from the guest) stands on a site of Co. An atom of Co (2.0 Å from the guest) lies off the sites, or shares one.", "guest's nearest atoms' distances, Å": {"Co": [1.96, 2.08, 2.14, 2.31, 2.4, 2.46], "Si": [2.41, 2.44]}, "guest's Bader charge, e": -0.35, "guest's Bader volume, Å³": 11.6, "quanta of the guest's vibrations, meV": [34, 43, 70], "relaxation volume, Å³": 19.8, "strain energy of the fixed cell, eV": 0.23, "atoms around the guest (x y z from it, Å)": "Co -0.07 -1.61 1.11; Co -1.11 1.75 0.12; Co -0.19 0.44 -2.09; Co 2.06 -0.40 0.96; Co 1.09 -1.79 -1.17; Si 1.20 1.81 1.05; Si 2.05 0.40 -1.27; Co -0.23 0.47 2.40; Co -2.40 -0.52 1.04; Si -2.44 0.36 -1.20; Si -1.02 -1.78 -2.18; Co 1.10 2.61 -1.16; Si -1.24 -2.86 0.01; Si 1.54 -2.84 1.11; Si -1.06 2.59 -2.05; Si -1.24 -1.71 2.76"}}, "at the Co vacancy": {"lone vacancy's formation energy, eV": {"r²SCAN": 1.25, "r²SCAN+rVV10": 1.32, "PBEsol": 1.63, "RPBE": 1.38}, "solution energy, with the making of the vacancy, eV": {"from P₂ gas": {"static": {"r²SCAN": 2.83, "r²SCAN+rVV10": 2.65, "PBEsol": 2.44, "RPBE": 2.89}, "with zero-point energies": {"r²SCAN": 2.87, "r²SCAN+rVV10": 2.69, "PBEsol": 2.48, "RPBE": 2.93}}, "from PH₃, leaving H₂": {"static": {"r²SCAN": 3.8, "r²SCAN+rVV10": 3.63, "PBEsol": 3.52, "RPBE": 3.7}, "with zero-point energies": {"r²SCAN": 3.62, "r²SCAN+rVV10": 3.45, "PBEsol": 3.35, "RPBE": 3.53}}}, "binding energy, eV": {"static": {"r²SCAN": 3.38, "r²SCAN+rVV10": 3.5, "PBEsol": 3.55, "RPBE": 3.1}, "with zero-point energies": {"r²SCAN": 3.39, "r²SCAN+rVV10": 3.51, "PBEsol": 3.56, "RPBE": 3.11}}, "agreement": "r²SCAN, r²SCAN+rVV10, PBEsol and RPBE put the static binding energy from 3.10 to 3.55 eV, a spread of 13% of r²SCAN's value.", "log₁₀ of the vacancies per host atom that would trap half of the guests": {"100 °C": {"r²SCAN": -45.6, "r²SCAN+rVV10": -47.2, "PBEsol": -47.9, "RPBE": -41.8}, "400 °C": {"r²SCAN": -25.2, "r²SCAN+rVV10": -26.1, "PBEsol": -26.5, "RPBE": -23.1}, "800 °C": {"r²SCAN": -15.8, "r²SCAN+rVV10": -16.4, "PBEsol": -16.6, "RPBE": -14.5}}, "in r²SCAN": {"form": "The guest is on a site of Si, 0.12 Å from its centre. An atom of Si (2.4 Å from the guest) stands on a site of Co.", "guest's nearest atoms' distances, Å": {"Co": [2.21, 2.21, 2.21, 2.31, 2.31, 2.31], "Si": [2.43, 2.72, 2.72, 2.72]}, "guest's Bader charge, e": -0.41, "guest's Bader volume, Å³": 12.1, "quanta of the guest's vibrations, meV": [41, 41, 48], "relaxation volume, Å³": 5.3, "strain energy of the fixed cell, eV": 0.02, "atoms around the guest (x y z from it, Å)": "Co 0.80 2.05 0.12; Co 2.05 -0.12 -0.80; Co -0.12 0.80 -2.05; Co -2.21 -0.15 -0.66; Co -0.15 0.66 2.21; Co 0.66 -2.21 0.15; Si -1.40 -1.40 1.40; Si -1.46 2.17 -0.76; Si 0.76 -1.46 -2.17; Si 2.17 0.76 1.46; Si -2.33 0.90 1.46; Si -1.46 -2.33 -0.90; Si 0.90 -1.46 2.33"}}, "at the Si vacancy": {"lone vacancy's formation energy, eV": {"r²SCAN+rVV10": 2.9, "PBEsol": 3.14, "RPBE": 2.51}, "solution energy, with the making of the vacancy, eV": {"from P₂ gas": {"static": {"r²SCAN": -0.44, "r²SCAN+rVV10": -0.62, "PBEsol": -0.73, "RPBE": -0.15}, "with zero-point energies": {"r²SCAN": -0.41, "r²SCAN+rVV10": -0.59, "PBEsol": -0.7, "RPBE": -0.11}}, "from PH₃, leaving H₂": {"static": {"r²SCAN": 0.53, "r²SCAN+rVV10": 0.36, "PBEsol": 0.34, "RPBE": 0.66}, "with zero-point energies": {"r²SCAN": 0.35, "r²SCAN+rVV10": 0.18, "PBEsol": 0.16, "RPBE": 0.49}}}, "binding energy, eV": {"static": {"r²SCAN": 8.14, "r²SCAN+rVV10": 8.34, "PBEsol": 8.24, "RPBE": 7.27}, "with zero-point energies": {"r²SCAN": 8.15, "r²SCAN+rVV10": 8.36, "PBEsol": 8.25, "RPBE": 7.28}}, "log₁₀ of the vacancies per host atom that would trap half of the guests": {"100 °C": {"r²SCAN": -110.0, "r²SCAN+rVV10": -112.8, "PBEsol": -111.4, "RPBE": -98.3}, "400 °C": {"r²SCAN": -61.0, "r²SCAN+rVV10": -62.5, "PBEsol": -61.7, "RPBE": -54.5}, "800 °C": {"r²SCAN": -38.3, "r²SCAN+rVV10": -39.2, "PBEsol": -38.7, "RPBE": -34.2}}, "in r²SCAN": {"form": "The guest is on a site of Si, 0.02 Å from its centre.", "guest's nearest atoms' distances, Å": {"Co": [2.25, 2.26, 2.26, 2.26, 2.37, 2.37, 2.37], "Si": [2.76, 2.76, 2.76]}, "guest's Bader charge, e": -0.34, "guest's Bader volume, Å³": 12.1, "quanta of the guest's vibrations, meV": [37, 37, 47], "relaxation volume, Å³": -0.6, "strain energy of the fixed cell, eV": 0.0, "atoms around the guest (x y z from it, Å)": "Co -1.30 1.30 -1.30; Co 0.84 -2.10 -0.06; Co -0.06 -0.84 2.10; Co 2.10 0.06 0.84; Co -2.21 0.05 0.84; Co 0.84 2.21 -0.05; Co -0.05 -0.84 -2.21; Si 0.82 1.40 2.21; Si -1.40 -2.21 0.82; Si 2.21 -0.82 -1.40; Si -1.39 2.23 0.83; Si -2.23 -0.83 -1.39; Si 0.83 1.39 -2.23"}}}, "run_times": ["a perfect crystal, relaxed in r²SCAN in VASP, 4 runs (2 to 8 atoms): 74 to 259 s each on 32 vCPUs (AMD EPYC, Intel Xeon).", "a perfect crystal, relaxed in PBEsol in VASP, 3 runs (2 to 8 atoms): 35 to 140 s each on 32 vCPUs (AMD EPYC, Intel Xeon).", "a perfect crystal, relaxed in RPBE in VASP, 3 runs (2 to 8 atoms): 33 to 172 s each on 32 vCPUs (AMD EPYC, Intel Xeon).", "a perfect crystal, relaxed in r²SCAN+rVV10 in VASP, 3 runs (2 to 8 atoms): 77 to 322 s each on 32 vCPUs (AMD EPYC, Intel Xeon).", "a reference gas, relaxed in r²SCAN in VASP, with its vibrations, 3 runs (2 to 4 atoms): 186 to 377 s each on 16 vCPUs (AMD EPYC).", "a reference gas, relaxed in PBEsol in VASP, with its vibrations, 3 runs (2 to 4 atoms): 65 to 195 s each on 16 vCPUs (AMD EPYC, Intel Xeon).", "a reference gas, relaxed in RPBE in VASP, with its vibrations, 3 runs (2 to 4 atoms): 90 to 153 s each on 16 vCPUs (AMD EPYC).", "a reference gas, relaxed in r²SCAN+rVV10 in VASP, with its vibrations, 3 runs (2 to 4 atoms): 446 to 859 s each on 16 vCPUs (AMD EPYC).", "single points in r²SCAN and r²SCAN+rVV10 in VASP, with Bader charges by critic2, and r²SCAN's levels on the fine mesh, 12 runs (127 to 129 atoms): 2,757 to 12,207 s each on 32 vCPUs (AMD EPYC, Intel Xeon).", "a PBEsol single point in VASP, on the coarse mesh, 12 runs (127 to 129 atoms): 660 to 1,456 s each on 16 vCPUs (AMD EPYC, Intel Xeon).", "a RPBE single point in VASP, on the coarse mesh, 12 runs (127 to 129 atoms): 884 to 1,995 s each on 16 vCPUs (AMD EPYC, Intel Xeon).", "a search for forms and paths with the learned potential PET-OMat-S 1.0, which only proposes structures (129 atoms): 1,465 s on 8 vCPUs (AMD EPYC).", "a search for forms and paths with the learned potential PET-MAD-S 1.6, which only proposes structures (129 atoms): 2,281 s on 8 vCPUs (Intel Xeon).", "the choice of the next runs, with any further paths from the learned potential PET-OMat-S 1.0, 16 runs: 2 to 239 s each on 4 vCPUs (AMD EPYC, Intel Xeon).", "a r²SCAN single point in VASP, to screen a proposed structure, 79 runs (127 to 129 atoms): 689 to 2,654 s each on 16 vCPUs (AMD EPYC, Intel Xeon).", "a r²SCAN relaxation in VASP, with the guest's force constants, 11 runs (128 to 129 atoms): 2,137 to 10,506 s each on 32 vCPUs (AMD EPYC, Intel Xeon).", "a r²SCAN search for a saddle in VASP, with the guest's force constants and a descent to its ends, 9 runs (129 atoms): 4,361 to 14,452 s each on 32 vCPUs (AMD EPYC, Intel Xeon).", "PBEsol single points in VASP, with and without spin, 4 runs (128 to 129 atoms): 1,821 to 3,017 s each on 16 vCPUs (AMD EPYC, Intel Xeon).", "a search for single sites' forms with the learned potential PET-MAD-S 1.6, which only proposes structures, 2 runs (127 atoms): 418 to 723 s each on 4 vCPUs (AMD EPYC).", "a search for single sites' forms with the learned potential PET-OMat-S 1.0, which only proposes structures, 2 runs (127 atoms): 180 to 318 s each on 4 vCPUs (AMD EPYC).", "a r²SCAN relaxation in VASP, 2 runs (127 atoms): 1,200 to 1,360 s each on 32 vCPUs (AMD EPYC).", "a search for the guest's forms at a vacancy with the learned potential PET-OMat-S 1.0, which only proposes structures, 4 runs (128 atoms): 136 to 379 s each on 8 vCPUs (AMD EPYC).", "a search for the guest's forms at a vacancy with the learned potential PET-MAD-S 1.6, which only proposes structures, 2 runs (128 atoms): 163 to 319 s each on 8 vCPUs (AMD EPYC, Intel Xeon)."]}